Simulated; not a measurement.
{"material": "Im-3m Cs(110) on I4/mmm Bi₂O₂Se(103)", "family": "metals on semiconductors and insulators", "design": {"substrate": "Bi2O2Se", "film": "Cs", "fit": 1}, "method": "One abrupt interface between two stoichiometric slabs in vacuum, at 0 K, with the film strained to the substrate. Indices are on the axes of each space group's standard setting. Each crystal was relaxed beforehand in r²SCAN+rVV10 in VASP. The learned potential PET-MAD ranked its faces and endings, and with D3 chose the arrangement, and but for magnetic metals and some other magnets set the film's thinning and inner displacements and each slab's far face, which DFT holds as they are. r²SCAN+rVV10 in our DFT code (PAW, 480 eV, dipole correction) relaxed up to 6 Å on each side of the interface, and the same atoms of each slab alone, for up to three pairs of endings. The values are those of the pair with the highest work of separation less the cost of its two cuts, which is the potential's less what the bare slabs gain in DFT. Band edges are those of the unstrained bulk crystals in HSE06, plus any spin–orbit shift, lined up by the atoms' potentials in each slab's middle, and followed to the interface along any field there. The spin–orbit shifts of Bi₂O₂Se are HSE06's own, on that build. They're how far the whole zone's edges move, against the mean potential, when the coupling is turned on.", "check_against_measurements": {"summary": "The barriers were compared with published measurements on 249 pairs, whatever face was measured and with a pair's two barriers related by its measured gap, and were 0.45 eV off for electrons and 0.53 for holes (root mean square), with the largest misses on wide gaps. Their differences between two substrates under one metal beat predicting none, though for electrons only narrowly without the gaps of over 5 eV, but those between two metals on one substrate didn't: they were 0.44 eV off against 0.38, though 70% of those measured at 0.2 eV or more had the right sign. The works were compared with those of 62 pairs, mostly from liquid drops on ceramics or glass and then raised by 28% (the median by which the solid metals' calculated surface energies exceed their liquids' measured surface tensions), and were 0.76 J/m² too high on average, most of all on nitrides, SiC and diamond, and their differences were worse than predicting none (1.04 against 0.54 J/m²). The dipole is unchecked. Where two metals' barriers were calculated to differ by 0.65 eV or more, the measured difference was typically a third of that, so a ranking of metals is the calculation's, and may not hold in real contacts. The 25 electron barriers that were calculated at 0.6 eV or less, with 1.5 eV or more for holes, were 0.5 eV too low on average. About a fifth of the library was added after this comparison: most of its magnets, ordered alloys and semimetals, every crystal of over 24 atoms, and those with Pr, Nd or a noble gas. Eleven electron barriers with those metals, seven of them Cr's, were then 0.77 eV off, or 0.43 without Cr on BN, which was 2.2 eV too low. Three more were stopped unfinished.", "properties": {"electron barrier": {"bar": "missed, with an error in a change of substrate of 0.63 eV, against a bar of 0.40 and 1.31 for predicting no change", "least_change_taken_as_resolved": "0.65 eV"}, "hole barrier": {"bar": "missed, with an error in a change of substrate of 0.80 eV, against a bar of 0.40 and 1.71 for predicting no change", "least_change_taken_as_resolved": "0.8 eV"}}, "failed": {"a barrier's change between two metals on one substrate": "an error of 0.44 eV, against a bar of 0.40 and 0.38 for predicting no change", "work of separation": "an error in a change of 1.04 J/m², against a bar of 0.45 and 0.54 for predicting no change"}}, "known_limit": "Against measurements of liquid metals on crystals with a gap, this method's works of separation did worse than predicting no change. They are those of ideal, clean faces, and can be many times the measured ones, above all on diamond, SiC and nitrides. Our DFT code often warns that a k-mesh, which is shifted off Γ, lacks the crystal's symmetry. For 107 bulk crystals with that warning, the HSE06 gaps were within 0.1 eV of VASP's. Its effect on the slabs is untested.", "warnings": ["Nothing tests how far the two crystals would react in time, or whether this interface could be grown. Other faces, endings or oxygen contents can give very different values."], "caution": "Some of these results are doubtful; see the notes after them.", "substrate": {"formula": "Bi2O2Se", "space_group": "I4/mmm", "lattice_lengths_A": [3.884, 3.884, 12.224], "face": "(103)", "cells_in_the_ending": 1, "outer_planes_before_relaxing": "O, BiSe at 0.6 Å, Bi at 0.9 Å, O at 1.4 Å", "on_the_relaxed_bare_face": "each element's outermost atom lies at a depth of 0.0 Å for O, 0.6 Å for Bi and 0.8 Å for Se", "hse06_gap_eV": 0.86, "r2scan_rvv10_gap_without_spin_orbit_coupling_eV": 0.85, "spin_orbit_coupling_included": true, "bare_ionisation_energy_eV": 5.47, "bare_electron_affinity_eV": 4.62}, "film": {"formula": "Cs", "space_group": "Im-3m", "lattice_lengths_A": [6.161, 6.161, 6.161], "face": "(110)", "cells_in_the_ending": 1, "outer_planes_before_relaxing": "Cs, Cs at 4.4 Å", "note": "The lattice lengths are the unstrained crystal's, and the bare levels the strained film's.", "bare_work_function_eV": 2.14}, "fit": "5 cells of Cs(110) on 4 of Bi₂O₂Se(103), with [1-10] along [3-1-1], in 131.2 Å² and 175 atoms; the film is strained by +1.7% and −3.9% in the plane and +0.6% along its normal", "values": {"electron_barrier_eV": null, "hole_barrier_eV": null, "work_of_separation_J_per_m2": 0.74, "shortest_distance_across_A": 2.81, "interface_dipole_eV": null}, "standard_errors": {"electron_barrier_eV": null, "hole_barrier_eV": null, "interface_dipole_eV": null}, "definitions": {"electron_barrier_eV": "The substrate's conduction edge less the Fermi level.", "hole_barrier_eV": "The Fermi level less the substrate's valence edge.", "work_of_separation_J_per_m2": "The energy to part the interface into two relaxed slabs, with the film still strained.", "shortest_distance_across_A": "The shortest distance between an atom of the substrate and one of the film.", "interface_dipole_eV": "How far joining raises the film's levels against the substrate's, from where a common vacuum level puts them.", "standard_errors": "Rough allowances for tied endings, a field in a slab, charge in r²SCAN's bands or a semimetal's gap on the k-mesh. They aren't statistical, and leave out the method's own error."}, "search": ["the learned potential PET-MAD, with D3's dispersion, relaxed 32 placings, and has a work of separation of 0.74 J/m² for this one", "Bi₂O₂Se ends, before relaxing and in one cell of its face, in O, BiSe at 0.6 Å, Bi at 0.9 Å, O at 1.4 Å"], "other_endings": [], "bonding": "shortest distance across 2.81 Å (Cs–O, the film's atom first); contacts within 1.17 times their covalent radii and 0.7 Å of both atoms' shortest: Cs–O 6.1 per nm² at 2.81–3.59 Å, Cs–Se 3.0 per nm² at 3.42–3.71 Å, Cs–Bi 2.3 per nm² at 3.50–3.90 Å", "structure": {"cell_A": [[1.942, 8.444, 0.0], [-15.538, 0.0, 0.0], [0.0, 0.0, 46.08]], "symbols": "O Bi Se Bi O O Bi Se Bi O O Bi Se Bi O O Bi Se Bi O O Bi Se Bi O O Bi Se Bi O O Bi Se Bi O O Bi Se Bi O O Bi Se Bi O O Bi Se Bi O O Bi Se Bi O O Bi Se Bi O O Bi Se Bi O O Bi Se Bi O O Bi Se Bi O O Bi Se Bi O O Bi Se Bi O O Bi Se Bi O O Bi Se Bi O O Bi Se Bi O O Bi Se Bi O O Bi Se Bi O O Bi Se Bi O O Bi Se Bi O O Bi Se Bi O O Bi Se Bi O O Bi Se Bi O O Bi Se Bi O O Bi Se Bi O O Bi Se Bi O O Bi Se Bi O O Bi Se Bi O Cs Cs Cs Cs Cs Cs Cs Cs Cs Cs Cs Cs Cs Cs Cs", "substrate_atoms": 160, "positions_from_the_learned_potential_A": [[-9.74, 6.69, 6.88], [-9.73, 4.45, 7.41], [-11.67, 1.99, 7.67], [-11.73, 7.52, 7.71], [-11.67, 5.38, 8.22], [-9.72, 4.14, 9.6], [-9.72, 1.85, 10.01], [-9.69, 7.63, 10.24], [-11.66, 4.98, 10.56], [-11.66, 2.8, 11.03], [-9.71, 1.41, 12.39], [-11.65, 7.6, 12.93], [-9.71, 4.96, 13.09], [-11.65, 2.32, 13.26], [-11.65, 0.07, 13.8], [-11.65, 7.17, 15.2], [-11.65, 4.92, 15.74], [-9.71, 2.28, 15.9], [-9.71, 8.08, 16.07], [-9.71, 5.83, 16.61], [-11.65, 4.49, 18.01], [-11.65, 2.24, 18.55], [-11.65, 8.04, 18.72], [-9.71, 5.4, 18.88], [-9.71, 3.15, 19.42], [-11.65, 1.81, 20.82], [-9.71, 8.0, 21.36], [-11.65, 5.36, 21.53], [-9.71, 2.72, 21.69], [-9.71, 0.47, 22.23], [-9.69, 7.56, 23.68], [-9.68, 5.28, 24.15], [-11.66, 2.61, 24.41], [-9.69, 0.17, 24.45], [-11.63, 6.25, 25.04], [-9.75, 4.82, 26.52], [-9.87, 2.78, 27.3], [-9.65, 8.06, 27.55], [-11.72, 6.06, 27.18], [-11.85, 3.25, 28.11], [-5.86, 6.69, 6.88], [-5.85, 4.45, 7.41], [-7.78, 1.99, 7.67], [-7.85, 7.52, 7.71], [-7.79, 5.38, 8.22], [-5.84, 4.14, 9.6], [-5.83, 1.85, 10.01], [-5.8, 7.63, 10.24], [-7.78, 4.98, 10.56], [-7.78, 2.8, 11.03], [-5.83, 1.41, 12.39], [-7.77, 7.6, 12.93], [-5.83, 4.96, 13.09], [-7.77, 2.32, 13.26], [-7.77, 0.07, 13.8], [-7.77, 7.17, 15.2], [-7.77, 4.92, 15.74], [-5.83, 2.28, 15.9], [-5.83, 8.08, 16.07], [-5.83, 5.83, 16.61], [-7.77, 4.49, 18.01], [-7.77, 2.24, 18.55], [-7.77, 8.04, 18.72], [-5.83, 5.4, 18.88], [-5.83, 3.15, 19.42], [-7.77, 1.81, 20.82], [-5.83, 8.0, 21.36], [-7.77, 5.36, 21.53], [-5.83, 2.72, 21.69], [-5.83, 0.47, 22.23], [-5.86, 7.54, 23.68], [-5.89, 5.28, 24.13], [-7.77, 2.56, 24.42], [-5.89, 0.0, 24.45], [-7.78, 6.19, 25.11], [-5.76, 4.67, 26.5], [-5.32, 2.53, 26.75], [-5.81, 8.01, 27.32], [-7.81, 6.0, 27.25], [-8.9, 3.19, 29.07], [-1.97, 6.69, 6.88], [-1.97, 4.45, 7.41], [-3.9, 1.99, 7.67], [-3.96, 7.52, 7.71], [-3.9, 5.38, 8.22], [-1.95, 4.14, 9.6], [-1.95, 1.85, 10.01], [-1.92, 7.63, 10.24], [-3.9, 4.98, 10.56], [-3.89, 2.8, 11.03], [-1.94, 1.41, 12.39], [-3.88, 7.6, 12.93], [-1.94, 4.96, 13.09], [-3.88, 2.32, 13.26], [-3.88, 0.07, 13.8], [-3.88, 7.17, 15.2], [-3.88, 4.92, 15.74], [-1.94, 2.28, 15.9], [-1.94, 8.08, 16.07], [-1.94, 5.83, 16.61], [-3.88, 4.49, 18.01], [-3.88, 2.24, 18.55], [-3.88, 8.04, 18.72], [-1.94, 5.4, 18.88], [-1.94, 3.15, 19.42], [-3.88, 1.81, 20.82], [-1.94, 8.0, 21.36], [-3.88, 5.36, 21.53], [-1.94, 2.72, 21.69], [-1.94, 0.47, 22.23], [-1.94, 7.54, 23.66], [-1.94, 5.32, 24.03], [-3.86, 2.61, 24.45], [-0.01, 8.42, 24.49], [-3.91, 6.16, 25.03], [-1.89, 4.78, 26.39], [-1.7, 2.67, 26.83], [-1.98, 8.07, 27.19], [-3.88, 5.94, 27.21], [-3.66, 3.07, 28.0], [-13.62, 6.69, 6.88], [-13.62, 4.45, 7.41], [-0.01, 1.99, 7.67], [-0.08, 7.52, 7.71], [-0.02, 5.38, 8.22], [-13.61, 4.14, 9.6], [-13.6, 1.85, 10.01], [-13.57, 7.63, 10.24], [-0.01, 4.98, 10.56], [-0.01, 2.8, 11.03], [-13.6, 1.41, 12.39], [-0.0, 7.6, 12.93], [-13.6, 4.96, 13.09], [-0.0, 2.32, 13.26], [-0.0, 0.07, 13.8], [-0.0, 7.17, 15.2], [-0.0, 4.92, 15.74], [-13.6, 2.28, 15.9], [-13.6, 8.08, 16.07], [-13.6, 5.83, 16.61], [-0.0, 4.49, 18.01], [-0.0, 2.24, 18.55], [-0.0, 8.04, 18.72], [-13.6, 5.4, 18.88], [-13.6, 3.15, 19.42], [-0.0, 1.81, 20.82], [-13.6, 8.0, 21.36], [0.0, 5.36, 21.53], [-13.6, 2.72, 21.69], [-13.6, 0.47, 22.23], [-13.58, 7.56, 23.67], [-13.59, 5.32, 23.97], [0.01, 2.63, 24.36], [-13.56, 0.05, 24.42], [0.01, 6.18, 25.01], [-13.57, 4.86, 26.35], [-13.51, 2.73, 26.72], [-13.6, 8.16, 27.36], [0.01, 5.74, 27.19], [0.11, 3.41, 27.86], [-8.7, 1.54, 39.2], [-5.79, 0.7, 34.82], [-9.14, 0.55, 30.36], [-4.82, 4.92, 39.2], [-1.91, 4.07, 34.82], [-6.3, 3.88, 30.04], [-0.93, 8.29, 39.2], [-13.56, 7.45, 34.82], [-2.68, 1.07, 30.06], [-14.53, 3.23, 39.2], [-11.62, 2.38, 34.82], [-13.76, 1.41, 29.98], [-10.65, 6.61, 39.2], [-7.73, 5.76, 34.82], [-10.74, 4.83, 30.52]], "relaxed_positions_A": [[-9.74, 6.69, 6.88], [-9.73, 4.45, 7.41], [-11.67, 1.99, 7.67], [-11.73, 7.52, 7.71], [-11.67, 5.38, 8.22], [-9.72, 4.14, 9.6], [-9.72, 1.85, 10.01], [-9.69, 7.63, 10.24], [-11.66, 4.98, 10.56], [-11.66, 2.8, 11.03], [-9.71, 1.41, 12.39], [-11.65, 7.6, 12.93], [-9.71, 4.96, 13.09], [-11.65, 2.32, 13.26], [-11.65, 0.07, 13.8], [-11.65, 7.17, 15.2], [-11.65, 4.92, 15.74], [-9.71, 2.28, 15.9], [-9.71, 8.08, 16.07], [-9.71, 5.83, 16.61], [-11.65, 4.49, 18.01], [-11.65, 2.24, 18.55], [-11.65, 8.04, 18.72], [-9.71, 5.4, 18.88], [-9.71, 3.15, 19.42], [-11.65, 1.81, 20.82], [-9.71, 8.0, 21.36], [-11.65, 5.36, 21.53], [-9.71, 2.72, 21.69], [-9.71, 0.47, 22.23], [-9.74, 7.53, 23.63], [-9.73, 5.33, 24.17], [-11.69, 2.64, 24.38], [-9.6, 0.13, 24.48], [-11.63, 6.24, 25.08], [-9.7, 4.79, 26.49], [-9.85, 2.78, 27.27], [-9.7, 8.08, 27.52], [-11.7, 6.13, 27.24], [-11.82, 3.22, 28.1], [-5.86, 6.69, 6.88], [-5.85, 4.45, 7.41], [-7.78, 1.99, 7.67], [-7.85, 7.52, 7.71], [-7.79, 5.38, 8.22], [-5.84, 4.14, 9.6], [-5.83, 1.85, 10.01], [-5.8, 7.63, 10.24], [-7.78, 4.98, 10.56], [-7.78, 2.8, 11.03], [-5.83, 1.41, 12.39], [-7.77, 7.6, 12.93], [-5.83, 4.96, 13.09], [-7.77, 2.32, 13.26], [-7.77, 0.07, 13.8], [-7.77, 7.17, 15.2], [-7.77, 4.92, 15.74], [-5.83, 2.28, 15.9], [-5.83, 8.08, 16.07], [-5.83, 5.83, 16.61], [-7.77, 4.49, 18.01], [-7.77, 2.24, 18.55], [-7.77, 8.04, 18.72], [-5.83, 5.4, 18.88], [-5.83, 3.15, 19.42], [-7.77, 1.81, 20.82], [-5.83, 8.0, 21.36], [-7.77, 5.36, 21.53], [-5.83, 2.72, 21.69], [-5.83, 0.47, 22.23], [-5.88, 7.51, 23.67], [-5.84, 5.31, 24.24], [-7.81, 2.47, 24.28], [-5.86, 0.36, 24.61], [-7.82, 6.19, 25.1], [-5.91, 4.77, 26.49], [-5.53, 1.76, 27.52], [-5.88, 8.1, 27.15], [-7.77, 5.93, 27.22], [-8.84, 3.34, 28.99], [-1.97, 6.69, 6.88], [-1.97, 4.45, 7.41], [-3.9, 1.99, 7.67], [-3.96, 7.52, 7.71], [-3.9, 5.38, 8.22], [-1.95, 4.14, 9.6], [-1.95, 1.85, 10.01], [-1.92, 7.63, 10.24], [-3.9, 4.98, 10.56], [-3.89, 2.8, 11.03], [-1.94, 1.41, 12.39], [-3.88, 7.6, 12.93], [-1.94, 4.96, 13.09], [-3.88, 2.32, 13.26], [-3.88, 0.07, 13.8], [-3.88, 7.17, 15.2], [-3.88, 4.92, 15.74], [-1.94, 2.28, 15.9], [-1.94, 8.08, 16.07], [-1.94, 5.83, 16.61], [-3.88, 4.49, 18.01], [-3.88, 2.24, 18.55], [-3.88, 8.04, 18.72], [-1.94, 5.4, 18.88], [-1.94, 3.15, 19.42], [-3.88, 1.81, 20.82], [-1.94, 8.0, 21.36], [-3.88, 5.36, 21.53], [-1.94, 2.72, 21.69], [-1.94, 0.47, 22.23], [-1.91, 7.51, 23.63], [-2.01, 5.36, 24.06], [-3.81, 2.49, 24.29], [-0.08, 8.46, 24.48], [-3.9, 6.01, 25.1], [-1.91, 4.72, 26.4], [-1.82, 2.58, 26.79], [-1.89, 8.12, 27.22], [-3.98, 5.47, 27.21], [-3.75, 3.24, 27.84], [-13.62, 6.69, 6.88], [-13.62, 4.45, 7.41], [-0.01, 1.99, 7.67], [-0.08, 7.52, 7.71], [-0.02, 5.38, 8.22], [-13.61, 4.14, 9.6], [-13.6, 1.85, 10.01], [-13.57, 7.63, 10.24], [-0.01, 4.98, 10.56], [-0.01, 2.8, 11.03], [-13.6, 1.41, 12.39], [0.0, 7.6, 12.93], [-13.6, 4.96, 13.09], [0.0, 2.32, 13.26], [0.0, 0.07, 13.8], [0.0, 7.17, 15.2], [0.0, 4.92, 15.74], [-13.6, 2.28, 15.9], [-13.6, 8.08, 16.07], [-13.6, 5.83, 16.61], [0.0, 4.49, 18.01], [0.0, 2.24, 18.55], [0.0, 8.04, 18.72], [-13.6, 5.4, 18.88], [-13.6, 3.15, 19.42], [0.0, 1.81, 20.82], [-13.6, 8.0, 21.36], [0.0, 5.36, 21.53], [-13.6, 2.72, 21.69], [-13.6, 0.47, 22.23], [-13.58, 7.54, 23.63], [-13.65, 5.33, 24.04], [0.02, 2.62, 24.36], [-13.58, 0.04, 24.42], [-0.01, 6.13, 25.06], [-13.59, 4.82, 26.37], [-13.48, 2.69, 26.7], [-13.6, 8.13, 27.39], [0.03, 5.58, 27.22], [0.08, 3.38, 27.82], [-8.7, 1.39, 39.22], [-5.79, 0.55, 34.85], [-8.78, 0.68, 30.26], [-4.82, 4.77, 39.22], [-1.91, 3.92, 34.85], [-6.32, 4.15, 30.16], [-0.93, 8.15, 39.22], [-13.56, 7.3, 34.85], [-2.72, 1.07, 30.14], [-14.53, 3.08, 39.22], [-11.62, 2.24, 34.85], [-13.77, 1.46, 29.96], [-10.64, 6.46, 39.22], [-7.73, 5.61, 34.85], [-10.78, 4.72, 30.49]], "largest_force_eV_per_A": 0.044}, "notes_on_the_results": {"warnings": ["The Fermi level has reached r²SCAN's own conduction band, whose carriers hold it back, so the barriers are less sure. The edges are read just behind the relaxed atoms.", "The joined cell has rearranged, moving an atom of O in Bi₂O₂Se by 1.6 Å and an atom of Cs in Cs by 1.9 Å, and another search could end elsewhere.", "The crystals have begun to react or mix, and the values include that. These atoms have lost at least half of their shortest bonds to their own crystal, and are bonded to the other: 1 Bi of Bi₂O₂Se (from O to Cs) and 1 O of Bi₂O₂Se (from Bi to Cs).", "The comparison with measurements had no search of the whole zone, and took every spin–orbit shift from r²SCAN, so it doesn't test how the edges of Bi₂O₂Se are found here."], "why_null": "Values of electron_barrier_eV, hole_barrier_eV and interface_dipole_eV that aren't known to be sound are left out."}, "run_times": ["structure search with the learned potential PET-MAD and D3 (175 atoms): 471 s on 16 vCPUs (AMD EPYC).", "r²SCAN+rVV10 potentials and edges of a bulk crystal in our DFT code (5 atoms): 5 s on 16 vCPUs (AMD EPYC).", "HSE06 band edges of a bulk crystal in our DFT code (5 atoms): 6 s on 16 vCPUs (AMD EPYC).", "r²SCAN+rVV10 relaxation of a slab in our DFT code, 4 runs (15 to 175 atoms): 49 to 6,954 s each on 16 vCPUs (AMD EPYC).", "r²SCAN+rVV10 single point of a slab in our DFT code (175 atoms): 630 s on 60 vCPUs (AMD EPYC).", "r²SCAN+rVV10 relaxation of a slab in our DFT code (160 atoms): 302 s on 16 vCPUs (AMD EPYC).", "r²SCAN+rVV10 single point of a slab in our DFT code (160 atoms): 361 s on 16 vCPUs (AMD EPYC).", "r²SCAN+rVV10 single point of a slab in our DFT code (15 atoms): 35 s on 16 vCPUs (AMD EPYC).", "HSE06 band edges of Bi₂O₂Se, at listed points and over the zone, in our DFT code (5 atoms): 14 s on 16 vCPUs (AMD EPYC).", "HSE06 band edges of Bi₂O₂Se over the zone, without and with spin–orbit coupling, each started from r²SCAN, in our DFT code (5 atoms): 34 s on 16 vCPUs (Intel Xeon)."]}